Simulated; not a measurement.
{"series": "Local modes of O_C–Sn_C in diamond, by charge", "what_changes": "the charge", "about": "These values are gathered from the members' own records, and the series may have further members that aren't given here. A pair of members is compared in the methods that have both. The methods disagree on it if two put it in opposite orders, each by more than any stated margin, and it's otherwise too close to tell if one is within that margin. Signs are counted likewise. A percentage is null where the mean size is within the margin. Agreement between methods doesn't show that they're right.", "quantities": [{"quantity": "the harmonic wavenumber of the highest local vibrational mode of the defect's light atoms and their neighbours, in cm⁻¹", "methods_and_checks": ["Plane-wave PAW DFT in VASP, by finite displacements, in cells of 64 to 224 sites. Each method relaxes the defect itself, on one fixed lattice. A mode counts as local only outside the host's phonon bands, so a defect with none may still vibrate faster than one whose mode lies in a gap between them. Another method's value is for the mode that is highest in r²SCAN, though it may not be that method's own highest. It's r²SCAN's value times their ratio, which may be from a smaller cell or fewer k-points. A small v is a vacancy. For modes of heavier atoms, r²SCAN passed a check against 45 measured lines in semiconductors, with none in an oxide. It found no mode for one. Its harmonic values of the rest were 2.0% off on average and 9% at worst, and its changes between defects in one host were 8% off, with the right sign in 269 of the 270 that were over 3%. HSE06 was about 2% off, and PBEsol and RPBE 3 to 4% too low."], "members": [{"member": "-2", "note": "In r²SCAN it lies 27% above the host's phonon bands. The light atom with the largest share is O (52%), which is nearest to C at 1.29 Å and C at 1.31 Å. Its name may not fit its structure.", "r²SCAN": 1710.0, "HSE06": 1749.0, "PBEsol": 1688.0, "RPBE": 1680.0}, {"member": "-1", "note": "In r²SCAN it lies 26% above the host's phonon bands. The light atom with the largest share is O (52%), which is nearest to C at 1.29 Å and C at 1.31 Å. Its name may not fit its structure.", "r²SCAN": 1699.0, "HSE06": 1738.0, "PBEsol": 1677.0, "RPBE": 1670.0}, {"member": "0", "note": "In r²SCAN no such mode was found."}, {"member": "+1", "note": "In r²SCAN no such mode was found."}], "agreement": {"margin": 10.0, "all methods": {"on_each_member's_sign": {"agree": 2, "disagree": 0}, "on_each_pair's_order": {"agree": 0, "disagree": 0, "too_close_to_tell": 1}}, "HSE06 against r²SCAN": {"on_each_member's_sign": {"agree": 2, "disagree": 0}, "on_each_pair's_order": {"agree": 1, "disagree": 0}, "mean_difference": 39.0, "mean_absolute_difference_as_percent_of_the_mean_size": 2.3, "mean_absolute_difference_in_changes_between_members_as_percent_of_their_mean_size": 0.0}, "PBEsol against r²SCAN": {"on_each_member's_sign": {"agree": 2, "disagree": 0}, "on_each_pair's_order": {"agree": 1, "disagree": 0}, "mean_difference": -22.0, "mean_absolute_difference_as_percent_of_the_mean_size": 1.3, "mean_absolute_difference_in_changes_between_members_as_percent_of_their_mean_size": 0.0}, "RPBE against r²SCAN": {"on_each_member's_sign": {"agree": 2, "disagree": 0}, "on_each_pair's_order": {"agree": 0, "disagree": 0, "too_close_to_tell": 1}, "mean_difference": -29.5, "mean_absolute_difference_as_percent_of_the_mean_size": 1.7, "mean_absolute_difference_in_changes_between_members_as_percent_of_their_mean_size": 9.1}}}]}